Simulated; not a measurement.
{"material": "P6₃/mmc WSe₂(0001) on Fm-3m PbSe(111)", "family": "junctions of semiconductors and insulators", "design": {"substrate": "PbSe", "film": "WSe2", "fit": 1}, "method": "One abrupt interface between two stoichiometric slabs in vacuum, at 0 K, with the film strained to the substrate. Indices are on the axes of each space group's standard setting. Each crystal was relaxed beforehand in r²SCAN+rVV10 in VASP. The learned potential PET-MAD ranked its faces and endings, and with D3 chose the arrangement, and but for magnetic metals and some other magnets set the film's thinning and inner displacements and each slab's far face, which DFT holds as they are. r²SCAN+rVV10 in our DFT code (PAW, 480 eV, dipole correction) relaxed up to 6 Å on each side of the interface, and the same atoms of each slab alone, for up to three pairs of endings. The values are those of the pair with the highest work of separation less the cost of its two cuts, which is the potential's less what the bare slabs gain in DFT. Band edges are those of the unstrained bulk crystals in HSE06, plus any spin–orbit shift, lined up by the atoms' potentials in each slab's middle, and followed to the interface along any field there. The spin–orbit shifts of PbSe are HSE06's own, on that build. They're how far the whole zone's edges move, against the mean potential, when the coupling is turned on. The spin–orbit shifts of WSe₂ are from r²SCAN in VASP.", "check_against_measurements": {"summary": "The valence offsets were compared with published measurements on 103 pairs, whatever face was measured, and the conduction offsets on 40, many of them derived from measured gaps. They were 0.91 and 0.93 eV off (root mean square). Half of the valence offsets were within 0.38 eV, but 19 missed by over 1 eV, and the worst by 3.9 eV. Sorted afterwards, those with a face that is said to be made neutral by a partly filled plane, or with a warning of a field, did no better than predicting no change, and those with a gap of over 6 eV were about 1.2 eV off. The work and the dipole are unchecked. About a fifth of the library was added after this comparison: most of its magnets, ordered alloys and semimetals, every crystal of over 24 atoms, and those with Pr, Nd or a noble gas.", "properties": {"valence offset": {"bar": "missed, with a mean error in a change of 0.92 eV, against a bar of 0.35 and 1.76 for predicting no change", "least_change_taken_as_resolved": "0.95 eV"}, "conduction offset": {"bar": "missed, with a mean error in a change of 0.70 eV, against a bar of 0.35 and 1.42 for predicting no change", "least_change_taken_as_resolved": "0.95 eV"}}}, "known_limit": "Our DFT code often warns that a k-mesh, which is shifted off Γ, lacks the crystal's symmetry. For 107 bulk crystals with that warning, the HSE06 gaps were within 0.1 eV of VASP's. Its effect on the slabs is untested.", "warnings": ["Nothing tests how far the two crystals would react in time, or whether this interface could be grown. Other faces, endings or oxygen contents can give very different values."], "caution": "Some of these results are doubtful; see the notes after them.", "substrate": {"formula": "PbSe", "space_group": "Fm-3m", "lattice_lengths_A": [6.145, 6.145, 6.145], "face": "(111)", "cells_in_the_ending": 2, "outer_planes_before_relaxing": "Pb, Se₂ at 1.8 Å", "on_the_relaxed_bare_face": "each element's outermost atom lies at a depth of 0.0 Å for Pb and 1.3 Å for Se", "hse06_gap_eV": 0.15, "r2scan_rvv10_gap_without_spin_orbit_coupling_eV": 0.57, "spin_orbit_coupling_included": true, "bare_ionisation_energy_eV": 4.08, "bare_electron_affinity_eV": 3.93}, "film": {"formula": "WSe2", "space_group": "P6_3/mmc", "lattice_lengths_A": [3.299, 3.299, 13.083], "face": "(0001)", "cells_in_the_ending": 1, "outer_planes_before_relaxing": "Se, W at 1.7 Å", "on_the_relaxed_bare_face": "each element's outermost atom lies at a depth of 0.0 Å for Se and 1.7 Å for W", "note": "The lattice lengths are the unstrained crystal's, and the bare levels the strained film's.", "hse06_gap_eV": 1.4, "r2scan_rvv10_gap_without_spin_orbit_coupling_eV": 1.12, "spin_orbit_coupling_included": true, "bare_ionisation_energy_eV": 5.09, "bare_electron_affinity_eV": 3.7}, "fit": "7 cells of WSe₂(0001) on 4 of PbSe(111), with [41-50] along [10-1], in 65.4 Å² and 140 atoms; the film is strained by −0.4% and −0.4% in the plane and +0.6% along its normal", "values": {"valence_offset_eV": -1.0, "conduction_offset_eV": 0.24, "work_of_separation_J_per_m2": 0.26, "shortest_distance_across_A": 3.34, "interface_dipole_eV": 0.01, "alignment": "straddling (type I), with the lower conduction edge in PbSe and the higher valence edge in PbSe"}, "standard_errors": {}, "definitions": {"valence_offset_eV": "The film's valence edge less the substrate's.", "conduction_offset_eV": "The film's conduction edge less the substrate's.", "work_of_separation_J_per_m2": "The energy to part the interface into two relaxed slabs, with the film still strained.", "shortest_distance_across_A": "The shortest distance between an atom of the substrate and one of the film.", "interface_dipole_eV": "How far joining raises the film's levels against the substrate's, from where a common vacuum level puts them."}, "search": ["the learned potential PET-MAD, with D3's dispersion, relaxed 32 placings, and has a work of separation of 0.35 J/m² for this one", "PbSe(111) is made neutral by a partly filled outer plane, and ends, before relaxing and in 2 cells of its face, in Pb, Se₂ at 1.8 Å", "WSe₂ ends, before relaxing and in one cell of its face, in Se, W at 1.7 Å"], "other_endings": [], "bonding": "shortest distance across 3.34 Å (Se–Pb, the film's atom first); contacts within 1.17 times their covalent radii and 0.7 Å of both atoms' shortest: none", "structure": {"cell_A": [[-8.69, 0.0, 0.0], [4.345, -7.526, 0.0], [0.0, 0.0, 64.0]], "symbols": "Pb Se Se Pb Pb Se Se Pb Pb Se Se Pb Pb Se Se Pb Pb Se Se Pb Pb Se Se Pb Pb Se Se Pb Pb Se Se Pb Pb Se Se Pb Pb Se Se Pb Pb Se Se Pb Pb Se Se Pb Pb Se Se Pb Pb Se Se Pb Se W Se Se W Se Se W Se Se W Se Se W Se Se W Se Se W Se Se W Se Se W Se Se W Se Se W Se Se W Se Se W Se Se W Se Se W Se Se W Se Se W Se Se W Se Se W Se Se W Se Se W Se Se W Se Se W Se Se W Se Se W Se Se W Se Se W Se Se W Se", "substrate_atoms": 56, "positions_from_the_learned_potential_A": [[-0.1, -5.08, 6.85], [-2.11, -6.23, 8.34], [-0.09, -2.56, 8.22], [2.16, -3.78, 10.16], [-2.23, -3.79, 10.02], [0.05, -4.98, 11.92], [-4.4, -5.05, 11.85], [-2.17, -6.27, 13.66], [-0.0, -2.51, 13.66], [2.17, -3.76, 15.43], [-2.17, -3.76, 15.43], [-0.0, -5.02, 17.21], [-4.35, -5.02, 17.21], [-2.17, -6.27, 18.98], [-0.0, -2.51, 18.98], [2.17, -3.76, 20.75], [-2.17, -3.76, 20.75], [-0.0, -5.02, 22.53], [-4.35, -5.02, 22.53], [-2.17, -6.27, 24.3], [-0.0, -2.51, 24.3], [-6.48, -3.73, 26.06], [-2.23, -3.79, 26.02], [0.06, -5.0, 27.91], [-4.36, -5.03, 27.83], [-2.17, -6.22, 29.62], [0.0, -2.51, 29.53], [-2.01, -3.72, 31.04], [-2.28, -1.32, 6.85], [-4.28, -2.46, 8.34], [2.08, -6.32, 8.22], [-0.01, -0.01, 10.16], [-4.4, -0.03, 10.02], [-2.12, -1.22, 11.92], [-6.57, -1.28, 11.85], [-4.35, -2.51, 13.66], [2.17, -6.27, 13.66], [-0.0, -0.0, 15.43], [-0.0, -7.53, 15.43], [-2.17, -1.25, 17.21], [-6.52, -1.25, 17.21], [-4.35, -2.51, 18.98], [2.17, -6.27, 18.98], [-0.0, -0.0, 20.75], [-4.35, -0.0, 20.75], [-2.17, -1.25, 22.53], [-6.52, -1.25, 22.53], [-4.35, -2.51, 24.3], [2.17, -6.27, 24.3], [-4.3, -7.5, 26.08], [-4.38, -0.02, 26.0], [-2.12, -1.21, 27.94], [-6.52, -1.27, 27.8], [-4.26, -2.5, 29.69], [2.11, -6.3, 29.62], [0.02, -7.48, 31.02], [-1.1, -0.58, 57.15], [-2.96, -0.22, 55.48], [-1.1, -0.58, 53.82], [-2.96, -0.22, 50.5], [-1.1, -0.58, 48.83], [-2.96, -0.22, 47.16], [-1.1, -0.58, 43.93], [-2.96, -0.22, 42.25], [-1.1, -0.58, 40.58], [-2.95, -0.2, 37.28], [-1.07, -0.56, 35.62], [-2.93, -0.21, 33.97], [-2.34, -7.03, 57.15], [-4.2, -6.67, 55.48], [-2.34, -7.03, 53.82], [-4.2, -6.67, 50.5], [-2.34, -7.03, 48.83], [-4.2, -6.67, 47.16], [-2.34, -7.03, 43.93], [-4.2, -6.67, 42.25], [-2.34, -7.03, 40.58], [-4.19, -6.65, 37.28], [-2.33, -7.02, 35.61], [-4.19, -6.66, 33.93], [-4.82, -4.88, 57.15], [2.0, -4.52, 55.48], [-4.82, -4.88, 53.82], [2.01, -4.52, 50.5], [-4.82, -4.88, 48.83], [2.01, -4.52, 47.16], [-4.82, -4.88, 43.93], [2.0, -4.52, 42.25], [-4.82, -4.88, 40.58], [2.01, -4.51, 37.28], [-4.82, -4.87, 35.61], [2.01, -4.51, 33.93], [0.76, -5.95, 57.15], [-1.1, -5.6, 55.48], [0.76, -5.96, 53.82], [-1.1, -5.59, 50.5], [0.76, -5.95, 48.83], [-1.1, -5.6, 47.16], [0.76, -5.95, 43.93], [-1.1, -5.59, 42.25], [0.76, -5.95, 40.58], [-1.09, -5.58, 37.28], [0.78, -5.93, 35.61], [-1.09, -5.58, 33.95], [-1.72, -3.8, 57.15], [-3.58, -3.45, 55.48], [-1.72, -3.81, 53.82], [-3.58, -3.44, 50.5], [-1.72, -3.8, 48.83], [-3.58, -3.44, 47.16], [-1.72, -3.8, 43.93], [-3.58, -3.44, 42.25], [-1.72, -3.8, 40.58], [-3.57, -3.43, 37.28], [-1.71, -3.79, 35.61], [-3.59, -3.43, 33.96], [-4.2, -1.65, 57.15], [-6.07, -1.3, 55.48], [-4.2, -1.65, 53.82], [-6.06, -1.29, 50.5], [-4.2, -1.65, 48.83], [-6.06, -1.29, 47.16], [-4.2, -1.65, 43.93], [-6.07, -1.29, 42.25], [-4.2, -1.65, 40.58], [-6.06, -1.28, 37.28], [-4.2, -1.63, 35.62], [-6.06, -1.28, 33.94], [1.38, -2.73, 57.15], [-0.48, -2.37, 55.48], [1.38, -2.73, 53.82], [-0.48, -2.37, 50.5], [1.38, -2.73, 48.83], [-0.48, -2.37, 47.16], [1.38, -2.73, 43.93], [-0.48, -2.37, 42.25], [1.38, -2.73, 40.58], [-0.46, -2.36, 37.28], [1.4, -2.72, 35.61], [-0.46, -2.35, 33.95]], "relaxed_positions_A": [[-0.1, -5.08, 6.85], [-2.11, -6.23, 8.34], [-0.09, -2.56, 8.22], [2.16, -3.78, 10.16], [-2.23, -3.79, 10.02], [0.05, -4.98, 11.92], [-4.4, -5.05, 11.85], [-2.17, -6.27, 13.66], [0.0, -2.51, 13.66], [2.17, -3.76, 15.43], [-2.17, -3.76, 15.43], [0.0, -5.02, 17.21], [-4.35, -5.02, 17.21], [-2.17, -6.27, 18.98], [0.0, -2.51, 18.98], [2.17, -3.76, 20.75], [-2.17, -3.76, 20.75], [0.0, -5.02, 22.53], [-4.35, -5.02, 22.53], [-2.17, -6.27, 24.3], [0.0, -2.51, 24.3], [-6.5, -3.75, 26.07], [-2.22, -3.78, 26.06], [0.07, -4.98, 27.9], [-4.34, -5.0, 27.77], [-2.2, -6.24, 29.63], [0.03, -2.51, 29.57], [-2.02, -3.71, 30.96], [-2.28, -1.32, 6.85], [-4.28, -2.46, 8.34], [2.08, -6.32, 8.22], [-0.01, -0.01, 10.16], [-4.4, -0.03, 10.02], [-2.12, -1.22, 11.92], [-6.57, -1.28, 11.85], [-4.35, -2.51, 13.66], [2.17, -6.27, 13.66], [0.0, 0.0, 15.43], [0.0, -7.53, 15.43], [-2.17, -1.25, 17.21], [-6.52, -1.25, 17.21], [-4.35, -2.51, 18.98], [2.17, -6.27, 18.98], [0.0, 0.0, 20.75], [-4.35, 0.0, 20.75], [-2.17, -1.25, 22.53], [-6.52, -1.25, 22.53], [-4.35, -2.51, 24.3], [2.17, -6.27, 24.3], [-4.31, -7.51, 26.09], [-4.37, -0.02, 26.04], [-2.1, -1.21, 27.93], [-6.51, -1.25, 27.75], [-4.3, -2.52, 29.71], [2.13, -6.29, 29.64], [0.02, -7.47, 30.96], [-1.08, -0.56, 57.12], [-2.95, -0.21, 55.45], [-1.08, -0.57, 53.78], [-2.94, -0.21, 50.47], [-1.08, -0.56, 48.8], [-2.94, -0.21, 47.13], [-1.09, -0.56, 43.89], [-2.95, -0.2, 42.22], [-1.09, -0.56, 40.55], [-2.95, -0.21, 37.3], [-1.07, -0.57, 35.64], [-2.93, -0.21, 33.98], [-2.33, -7.01, 57.12], [-4.19, -6.66, 55.45], [-2.33, -7.02, 53.78], [-4.19, -6.66, 50.47], [-2.33, -7.02, 48.8], [-4.19, -6.66, 47.13], [-2.33, -7.01, 43.89], [-4.19, -6.66, 42.22], [-2.33, -7.02, 40.55], [-4.18, -6.66, 37.3], [-2.33, -7.02, 35.62], [-4.19, -6.66, 33.95], [-4.81, -4.86, 57.12], [2.02, -4.51, 55.45], [-4.81, -4.87, 53.78], [2.02, -4.51, 50.47], [-4.81, -4.87, 48.8], [2.02, -4.51, 47.13], [-4.81, -4.86, 43.89], [2.02, -4.51, 42.22], [-4.81, -4.86, 40.55], [2.01, -4.51, 37.3], [-4.82, -4.87, 35.63], [2.02, -4.51, 33.94], [0.78, -5.94, 57.12], [-1.09, -5.58, 55.45], [0.78, -5.94, 53.78], [-1.08, -5.58, 50.47], [0.78, -5.94, 48.8], [-1.08, -5.58, 47.13], [0.78, -5.94, 43.89], [-1.08, -5.58, 42.22], [0.78, -5.94, 40.55], [-1.09, -5.58, 37.29], [0.78, -5.94, 35.62], [-1.09, -5.58, 33.95], [-1.7, -3.79, 57.12], [-3.57, -3.43, 55.45], [-1.71, -3.79, 53.78], [-3.57, -3.43, 50.47], [-1.7, -3.79, 48.8], [-3.57, -3.43, 47.13], [-1.71, -3.79, 43.89], [-3.57, -3.43, 42.22], [-1.71, -3.79, 40.55], [-3.57, -3.43, 37.3], [-1.71, -3.79, 35.63], [-3.59, -3.43, 33.97], [-4.19, -1.64, 57.12], [-6.05, -1.28, 55.45], [-4.19, -1.64, 53.78], [-6.05, -1.28, 50.47], [-4.19, -1.64, 48.8], [-6.05, -1.28, 47.13], [-4.19, -1.64, 43.89], [-6.05, -1.28, 42.22], [-4.19, -1.64, 40.55], [-6.06, -1.28, 37.3], [-4.2, -1.64, 35.63], [-6.06, -1.29, 33.95], [1.4, -2.71, 57.12], [-0.46, -2.36, 55.45], [1.4, -2.72, 53.78], [-0.46, -2.36, 50.47], [1.4, -2.71, 48.8], [-0.46, -2.36, 47.13], [1.4, -2.71, 43.89], [-0.46, -2.36, 42.22], [1.4, -2.71, 40.55], [-0.46, -2.36, 37.3], [1.4, -2.72, 35.63], [-0.46, -2.36, 33.96]], "largest_force_eV_per_A": 0.023}, "notes_on_the_results": {"warnings": ["PbSe's bare levels, and so the dipole, are those of its partly filled plane, and may be far from a real surface's. So may the line-up, where the crystals hardly bond.", "Spin–orbit coupling may close or invert PbSe's gap, so its edges may be out by a few tenths of an eV.", "The comparison with measurements had no search of the whole zone, and took every spin–orbit shift from r²SCAN, so it doesn't test how the edges of PbSe are found here."]}, "run_times": ["structure search with the learned potential PET-MAD and D3 (140 atoms): 206 s on 16 vCPUs (AMD EPYC).", "r²SCAN+rVV10 potentials and edges of a bulk crystal in our DFT code, 2 runs (2 to 6 atoms): 4 to 6 s each on 16 vCPUs (AMD EPYC).", "HSE06 band edges of a bulk crystal in our DFT code, 2 runs (2 to 6 atoms): 6 to 15 s each on 16 vCPUs (AMD EPYC).", "r²SCAN+rVV10 relaxation of a slab in our DFT code, 3 runs (56 to 140 atoms): 76 to 737 s each on 16 vCPUs (AMD EPYC, Intel Xeon).", "r²SCAN+rVV10 single point of a slab in our DFT code, 3 runs (56 to 140 atoms): 64 to 409 s each on 16 vCPUs (AMD EPYC).", "HSE06 band edges of PbSe, at listed points and over the zone, in our DFT code (2 atoms): 9 s on 16 vCPUs (Intel Xeon).", "HSE06 band edges of PbSe over the zone, without and with spin–orbit coupling, each started from r²SCAN, in our DFT code (2 atoms): 41 s on 16 vCPUs (Intel Xeon).", "HSE06 band edges of WSe₂, at listed points and over the zone, in our DFT code (6 atoms): 14 s on 16 vCPUs (AMD EPYC)."]}